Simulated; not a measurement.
{"formula": "BaSrMgBi2", "space_group": "Cmc2_1", "property": "band gap", "method": {"name": "HSE06, without phonons or spin–orbit coupling, but for the values that name the coupling", "program": "dft", "known_error": "In our tests on 56 compounds of Tl, Pb or Bi, HSE06 without spin–orbit coupling missed the measured gap by 0.5 eV on average, and was usually too wide."}, "notes": ["The change that spin–orbit coupling makes to the gap is from HSE06 made self-consistent with it.", "The gap with the coupling is the one to compare with measurement.", "In our tests on 16 gaps under 4 eV, HSE06 with the coupling was 0.2 eV narrower than measured on average, and it can be 1 eV narrower in an ionic crystal.", "Coordinates of k are in the reciprocal axes of the conventional cell.", "The remaining notes are on the crystal's structure and ground state.", "The ground state's two gaps alone don't show whether spin–orbit coupling has inverted the bands."], "caution": "Some of these results are doubtful; see the notes after them.", "structure": {"cell": {"a": 4.951, "b": 18.918, "c": 7.881}, "sites": [["Ba", "4a", 0, 0.201, 0], ["Sr", "4a", 0, 0.0228, 0.3029], ["Mg", "4a", 0, 0.4067, 0.1404], ["Bi", "4a", 0, 0.1667, 0.5471], ["Bi", "4a", 0, 0.4382, 0.5183]], "relaxed_in": "r²SCAN+rVV10", "starting_structure": "a guess, made by putting other elements into another crystal's structure, and relaxing or resizing it with learned potentials"}, "values": {"band_gap_eV": 0.83, "gap_type": "indirect", "valence_top_at": "Γ", "conduction_bottom_at": "zone-boundary point k = (0, 1, 0)", "least_direct_gap_eV": 0.96, "least_direct_gap_at": "Γ", "band_gap_with_spin_orbit_eV": 0.32, "least_direct_gap_with_spin_orbit_eV": 0.48}, "ground_state": {"method": "r²SCAN+rVV10", "program": "dft", "energy_above_hull_meV_per_atom": 0, "band_gap_eV": 0.7, "band_gap_with_spin_orbit_eV": 0.25, "magnetic_order": "none"}, "notes_on_the_results": {"notes": ["In so narrow a gap the coupling may have inverted the bands, which this calculation doesn't check."]}, "run_times": {"this_property": ["HSE06 single point with band energies, 2 runs (10 atoms): 47 s (36 k-points, bands at 3 k-points) and 65 s (48 k-points, bands at 2 k-points) on 16 vCPUs (AMD EPYC).", "HSE06+SOC single point with band energies, 4 runs (10 atoms, 36 k-points): from 3.7 min (bands at 1 k-point) to 5.2 min (bands at 7 k-points) on 32 vCPUs (AMD EPYC), summing to 18 min.", "Together these used 10 vCPU-hours."]}}